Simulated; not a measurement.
{"material": "amorphous Si₈₉Al₁₁ oxide", "family": "silicate, aluminate and oxynitride glasses", "design": {"Al": 11, "Mg": 0, "Sr": 0, "La": 0, "Y": 0, "Sc": 0, "Ta": 0, "Ti": 0, "nitrogen": 0}, "nominal_atomic_percent": {"Si": 30.22, "Al": 3.73, "O": 66.04}, "method": "One small cell of this glass, which a learned potential quenched from the melt. r²SCAN in the DFT code relaxed the atoms without spin, in a cell whose volume the potential had set, and HSE06 was run on the result. A gap lies between a cell's highest filled and lowest empty levels at Γ, so tail and defect states count. The formation energy is from the elements' crystals and O₂ and N₂ molecules, with no correction. The quench is many orders of magnitude faster than any real melt's, and the glass has no hydrogen or pores, so a deposited film may be denser or lighter. This composition may crystallise or unmix when it is really melted.", "check_against_measurements": "None of these values has been checked against measurements.", "atoms_in_the_cell": {"Al": 4, "O": 54, "Si": 24}, "shows_crystalline_order": false, "formation_energy_ev_per_atom": -2.953, "r2scan_gap_ev": 5.219, "hse06_gap_ev": 6.344, "relaxation": {"converged": true, "steps": 5, "energy_change_ev": -0.059, "largest_force_left_ev_per_angstrom": 0.047}, "structure_from_the_learned_potential": {"cubic_cell_side_angstrom": 10.692, "positions_angstrom": {"Al": [[0.619, 5.752, 2.355], [3.288, 8.756, 5.683], [0.705, 7.784, 4.658], [0.461, 10.452, 4.759]], "O": [[7.769, 10.402, 9.462], [9.434, 3.653, 9.88], [1.606, 0.11, 0.382], [7.612, 8.226, 5.21], [10.491, 3.123, 7.467], [0.66, 0.054, 2.875], [9.479, 3.182, 5.072], [0.29, 5.365, 0.692], [0.996, 6.289, 5.426], [5.585, 6.74, 5.207], [1.791, 4.892, 3.284], [3.12, 1.051, 2.343], [5.127, 8.475, 0.61], [3.946, 1.261, 8.362], [4.427, 3.686, 9.216], [2.285, 2.447, 10.069], [0.806, 7.56, 8.483], [7.56, 9.057, 1.043], [3.402, 5.174, 5.407], [3.487, 7.802, 4.171], [10.645, 1.383, 9.394], [9.771, 5.836, 3.142], [2.749, 5.677, 8.554], [5.745, 4.164, 5.034], [5.14, 5.384, 7.388], [8.034, 3.788, 2.968], [6.017, 8.532, 3.16], [1.374, 3.613, 5.52], [1.681, 9.263, 5.076], [10.011, 9.011, 5.012], [1.17, 7.451, 2.913], [8.358, 5.362, 0.941], [8.34, 1.866, 8.19], [9.574, 8.644, 9.922], [0.357, 1.182, 5.646], [9.193, 7.819, 7.332], [9.458, 10.668, 0.922], [9.156, 1.388, 3.17], [9.432, 6.134, 9.325], [2.796, 9.219, 2.062], [5.125, 2.386, 3.094], [0.273, 2.084, 1.231], [3.046, 7.833, 7.113], [4.86, 6.138, 10.015], [3.407, 6.793, 1.553], [5.643, 0.061, 1.904], [3.0, 7.949, 9.825], [7.246, 6.303, 3.231], [4.731, 1.912, 5.809], [4.1, 10.166, 6.249], [6.203, 0.484, 7.492], [4.636, 1.855, 0.348], [8.512, 10.248, 6.828], [7.141, 1.986, 4.684]], "Si": [[1.045, 1.563, 10.549], [2.387, 7.286, 8.447], [6.623, 7.439, 4.19], [8.362, 5.339, 2.579], [1.879, 5.015, 4.894], [6.081, 9.201, 1.689], [4.304, 5.217, 8.773], [2.087, 10.612, 1.906], [8.582, 9.68, 10.661], [4.701, 0.755, 6.974], [4.676, 1.363, 1.909], [9.596, 5.122, 10.581], [2.817, 7.76, 2.732], [9.705, 2.552, 8.735], [9.929, 7.546, 8.769], [8.445, 2.624, 3.991], [5.625, 2.598, 4.643], [8.773, 8.81, 6.131], [3.854, 2.259, 9.654], [7.709, 0.395, 7.989], [0.1, 2.745, 5.928], [10.129, 0.923, 2.004], [4.103, 7.326, 0.15], [4.942, 5.366, 5.766]]}}, "structure_relaxed_by_dft": {"cubic_cell_side_angstrom": 10.692, "positions_angstrom": {"Al": [[0.643, 5.735, 2.336], [3.286, 8.767, 5.689], [0.697, 7.771, 4.659], [0.462, 10.453, 4.775]], "O": [[7.773, 10.423, 9.457], [9.464, 3.645, 9.883], [1.581, 0.084, 0.383], [7.614, 8.215, 5.201], [10.544, 3.138, 7.481], [0.653, 0.068, 2.873], [9.47, 3.181, 5.106], [0.301, 5.367, 0.67], [0.987, 6.283, 5.426], [5.59, 6.728, 5.201], [1.832, 4.916, 3.281], [3.104, 1.079, 2.331], [5.121, 8.474, 0.595], [3.946, 1.261, 8.365], [4.411, 3.685, 9.208], [2.281, 2.424, 10.077], [0.792, 7.559, 8.49], [7.545, 9.069, 1.038], [3.394, 5.19, 5.432], [3.48, 7.798, 4.182], [10.644, 1.371, 9.386], [9.804, 5.8, 3.151], [2.749, 5.684, 8.543], [5.734, 4.157, 5.028], [5.144, 5.381, 7.393], [8.049, 3.785, 2.98], [6.019, 8.514, 3.15], [1.377, 3.61, 5.487], [1.678, 9.262, 5.06], [10.01, 9.003, 5.025], [1.167, 7.451, 2.913], [8.381, 5.343, 0.948], [8.377, 1.875, 8.155], [9.557, 8.642, 9.929], [0.359, 1.182, 5.66], [9.183, 7.822, 7.338], [9.443, 10.686, 0.919], [9.169, 1.4, 3.183], [9.41, 6.126, 9.321], [2.808, 9.243, 2.117], [5.131, 2.373, 3.093], [0.268, 2.088, 1.225], [3.025, 7.84, 7.108], [4.847, 6.132, 10.017], [3.392, 6.818, 1.549], [5.602, 0.045, 1.908], [2.996, 7.948, 9.81], [7.275, 6.295, 3.23], [4.728, 1.91, 5.806], [4.12, 10.163, 6.259], [6.218, 0.517, 7.486], [4.641, 1.853, 0.346], [8.505, 10.249, 6.822], [7.136, 1.986, 4.691]], "Si": [[1.04, 1.541, 10.551], [2.377, 7.28, 8.438], [6.627, 7.415, 4.182], [8.389, 5.329, 2.58], [1.885, 5.025, 4.89], [6.062, 9.197, 1.682], [4.293, 5.22, 8.768], [2.088, 10.617, 1.907], [8.571, 9.69, 10.653], [4.705, 0.763, 6.977], [4.663, 1.368, 1.906], [9.604, 5.121, 10.577], [2.81, 7.753, 2.746], [9.727, 2.556, 8.728], [9.913, 7.543, 8.775], [8.446, 2.628, 4.01], [5.623, 2.594, 4.646], [8.762, 8.809, 6.136], [3.85, 2.26, 9.656], [7.718, 0.411, 7.98], [0.109, 2.757, 5.932], [10.122, 0.94, 2.001], [4.089, 7.326, 0.136], [4.94, 5.361, 5.775]]}}, "run_times": ["a learned potential's quench at 7 K/ps in LAMMPS, 4 melts to a run, 4 runs (398 to 400 atoms): 3,912 to 3,989 s each on 4 vCPUs (AMD EPYC).", "a learned potential's quench of 6 small cells in LAMMPS (80 atoms): 227 s on 4 vCPUs (AMD EPYC).", "r²SCAN relaxation, 6 runs (80 to 82 atoms): 12 to 75 s each on 16 vCPUs (AMD EPYC).", "r²SCAN single point, 6 runs (80 to 82 atoms): 7 to 20 s each on 16 vCPUs (AMD EPYC, Intel Xeon).", "HSE06 single point, 6 runs (80 to 82 atoms): 15 to 40 s each on 16 vCPUs (AMD EPYC, Intel Xeon)."]}